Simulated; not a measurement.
{"formula": "Rb4HgP2S8", "space_group": "P-1", "property": "band gap", "method": {"name": "HSE06, without phonons or spin–orbit coupling, but for the values that name the coupling", "program": "dft", "known_error": "In our tests on 150 semiconductors to which it gave 1 to 4 eV, HSE06 missed the measured gap by 0.3 eV on average, and was up to about 1 eV too narrow in ionic ones."}, "notes": ["The change that spin–orbit coupling makes to the gap is from HSE06 made self-consistent with it.", "Coordinates of k are in the reciprocal axes of the conventional cell."], "structure": {"cell": {"a": 6.653, "b": 6.879, "c": 9.191, "alpha": 97.29, "beta": 91.86, "gamma": 92.92}, "sites": [["Rb", "2i", 0.1929, 0.2594, 0.4709], ["Rb", "2i", 0.3881, 0.6822, 0.1559], ["Hg", "1a", 0, 0, 0], ["P", "2i", 0.297, 0.7772, 0.7358], ["S", "2i", 0.1258, 0.5668, 0.8151], ["S", "2i", 0.1497, 0.0482, 0.7775], ["S", "2i", 0.3061, 0.7508, 0.5141], ["S", "2i", 0.4275, 0.1904, 0.1622]], "relaxed_in": "r²SCAN+rVV10", "starting_structure": "a guess, made by putting other elements into another crystal's structure, and relaxing or resizing it with learned potentials"}, "values": {"band_gap_eV": 3.19, "gap_type": "direct", "valence_top_at": "zone-boundary point k = (0.5, 0, −0.5)", "conduction_bottom_at": "zone-boundary point k = (0.5, 0, −0.5)", "least_direct_gap_eV": 3.19, "band_gap_with_spin_orbit_eV": 3.16, "least_direct_gap_with_spin_orbit_eV": 3.16}, "ground_state": {"method": "r²SCAN+rVV10", "program": "dft", "energy_above_hull_meV_per_atom": 0, "band_gap_eV": 2.48, "band_gap_with_spin_orbit_eV": 2.45, "magnetic_order": "none"}, "run_times": {"this_property": ["HSE06 single point with band energies, 2 runs (15 atoms): 19 s (12 k-points, bands at 1 k-point) and 36 s (24 k-points, bands at 5 k-points) on 16 vCPUs (Intel Xeon).", "HSE06+SOC single point with band energies (15 atoms, 12 k-points, bands at 1 k-point): 86 s on 16 vCPUs (Intel Xeon).", "Together these used 38 vCPU-minutes."]}}